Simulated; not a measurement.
{"property": "nucleation of a metal on a surface: a small cluster, flat against heaped", "metal": "In", "atoms": 4, "substrate": "bare InP(110)", "series": ["In clusters on bare InP(110), by the number of atoms", "Clusters of 4 atoms on bare InP(110), by the metal", "Clusters of 4 In atoms, by the substrate"], "slab": "The slab was cut from the bulk crystal, with 5 atomic layers and a bare, relaxed back. The lowest 2 are held. Its cell has 60 atoms.", "method": "Plane-wave PAW DFT, with a dipole correction, a 2×2 k-mesh shifted off Γ and 0.03 eV of Gaussian smearing, from which the energies are extrapolated to none. r²SCAN+rVV10 (cutoff 450 eV) chose the structures. PBEsol (420 eV) and rev-vdW-DF2 (420 eV) relaxed those again wherever they give a value, with no wider search. All are on r²SCAN+rVV10's lattice. HSE06+D3(BJ) (420 eV) gives single points on r²SCAN+rVV10's structures. In the DFT code each final energy had a search for lower electronic states with collinear spins, which doesn't try every magnetic order. There is no spin–orbit, zero-point or thermal term, and no vibrations were calculated. The free atom is in each method's lowest state, which needn't be the real atom's.", "search": "The learned potentials PET-MAD-S v1.6.0 and PET-OMat-S v1.0.0 (with D3) and a third one relaxed 470 random, grown and altered starts, and any that split or came within 4.3 Å of its periodic image was dropped. r²SCAN+rVV10 at 450 eV on a 1×1 k-mesh shifted off Γ began to relax 17 of their low structures, and went on with 8, of which 4 had the full settings. A potential also chose some of the relaxations' steps, but every structure here ends on DFT's own forces (at most 0.06 eV/Å, or 0.08 in the other relaxed methods).", "definitions": "A cluster is heaped if an atom sits on top of others, or stands over 1.2 Å above one and clearly further from the slab, so an upright one counts. Any other is called flat, and can be tilted, puckered or even three-dimensional. Either may be a saddle. One under which a bond of the slab has parted counts apart, as reacted. Reactions, alloying and defects weren't searched for. But for their difference, the energies are of the lower of flat and heaped, and a positive binding is a gain.", "known_errors": "This method missed our own marks against measurements. In r²SCAN+rVV10, dimers' binding on metals had a median error of 47% (0.09 eV; always guessing the measured median gives 34%), too strong in 6 of 14, with the right sign in 10 of 11 changes over 0.1 eV. Lone atoms' binding, nearly all on metals, had a median error of 26% (0.53 eV; always guessing the measured median gives 15%), too strong in 21 of 26, with the right sign in 48 of 62 changes over 0.1 eV. Whether the flat cluster of six is the lower gave the observed wetting in 50 of 59 pairs, and wrongly said 'wets' in 9 and 'does not wet' in 0, while guessing that metals alone are wetted gets 50. No nitride, silica or passivated face was among these. A search of twice the effort from another seed, on 25 random pairs of this sort, ended over 0.1 eV lower for 8 of 129 structures and as much higher for 1 (by at most 1.2 eV, or 11% of that one's binding against free atoms). It found 6 forms that the first hadn't, and missed 3. With a denser mesh (and a metal one layer thicker) or a wider sheet, the binding per atom of 12 clusters of four against free atoms moved by at most 0.09 eV (2%). Heaped less flat moved by at most 0.11 eV (10% of its mean size), but for one case whose new search missed the lowest heap, by 2.0 eV.", "note": "Its flat form's atoms differ in height by 1.3 Å, so that form isn't a level layer.", "energies_eV": {"heaped less flat, for the whole cluster (positive if flat is lower)": {"r²SCAN+rVV10": 1.0, "PBEsol": 0.89, "rev-vdW-DF2": 0.89, "HSE06+D3(BJ)": 1.04}, "binding per atom, against lone adatoms": {"r²SCAN+rVV10": 0.3, "PBEsol": 0.32, "rev-vdW-DF2": 0.29, "HSE06+D3(BJ)": 0.32}, "binding of the last atom, against a lone adatom": {"r²SCAN+rVV10": 0.44, "PBEsol": 0.49, "rev-vdW-DF2": 0.51}, "binding per atom, against free atoms": {"r²SCAN+rVV10": 2.42, "PBEsol": 2.45, "rev-vdW-DF2": 2.27, "HSE06+D3(BJ)": 2.44}, "binding against two clusters, of 2 and 2 atoms": {"r²SCAN+rVV10": 0.75, "PBEsol": 0.67, "rev-vdW-DF2": 0.72, "HSE06+D3(BJ)": 0.78}}, "agreement_on_the_sign": {"heaped less flat, for the whole cluster (positive if flat is lower)": "all 4 methods agree", "binding per atom, against lone adatoms": "all 4 methods agree"}, "changes_of_form": ["Of the heaped structures that r²SCAN+rVV10 followed, 2 fell apart and 1 became flat. So the one that is given may be barely stable, or a saddle."], "structures_in_r²SCAN+rVV10": {"surface_cell_ang": [[12.49, 0.0], [0.0, 11.77]], "flat": {"shape": "planar", "raised_atoms": 0, "distances_between_neighbours_ang": [3.0, 3.14, 3.14], "each_atom's_nearest_in_the_slab_ang": ["P 2.76, In 3.02, P 3.08", "P 2.70, In 3.09", "P 2.90", "P 2.84, In 3.04"], "heights_over_the_clean_slab's_highest_atom_but_H_ang": [1.37, 1.05, 1.99, 2.34], "largest_move_of_a_slab_atom_but_H_ang": 0.83, "bader_charge_e": 1.15, "atoms'_Hirshfeld_moments_muB": [0.0, 0.0, 0.0, 0.0], "moment_of_the_cell_muB": 0.0, "highest_filled_and_lowest_empty_level_on_the_mesh_from_the_vacuum_eV": [-4.55, -3.75], "binding_within_the_cluster_lifted_off_and_frozen_eV": 4.0, "binding_of_that_frozen_cluster_to_the_slab_eV": 5.66, "distance_to_its_periodic_image_ang": 6.2, "atoms_from_its_middle_ang": ["In -0.01 3.30 -0.32", "In -2.09 -1.72 -0.64", "In 0.84 -2.33 0.30", "In 1.27 0.76 0.65"], "nearest_slab_atoms_ang": ["P -1.93 -4.14 -1.83", "P -1.78 1.87 -1.88", "P 2.12 1.72 -1.88", "P 2.05 -4.06 -1.68", "In 0.12 5.94 -1.76", "In 0.06 0.06 -2.04", "In -3.92 0.41 -1.91"]}, "heaped": {"shape": "three-dimensional", "raised_atoms": 1, "distances_between_neighbours_ang": [3.13, 3.13, 3.2, 3.38, 3.39], "each_atom's_nearest_in_the_slab_ang": ["In 2.87, In 2.87, P 2.93", "P 2.71, P 2.82", "P 2.72, P 2.82", "P 4.09"], "heights_over_the_clean_slab's_highest_atom_but_H_ang": [1.96, 1.63, 1.63, 4.0], "largest_move_of_a_slab_atom_but_H_ang": 0.78, "bader_charge_e": 1.1, "atoms'_Hirshfeld_moments_muB": [0.0, 0.0, 0.0, 0.0], "moment_of_the_cell_muB": 0.0, "highest_filled_and_lowest_empty_level_on_the_mesh_from_the_vacuum_eV": [-4.59, -3.48], "binding_within_the_cluster_lifted_off_and_frozen_eV": 4.58, "binding_of_that_frozen_cluster_to_the_slab_eV": 4.08, "distance_to_its_periodic_image_ang": 8.4, "atoms_from_its_middle_ang": ["In 0.00 -1.96 -0.34", "In -2.03 0.74 -0.68", "In 2.03 0.72 -0.67", "In 0.00 0.50 1.70"], "nearest_slab_atoms_ang": ["P 0.00 0.15 -2.38", "P 3.98 -0.40 -2.37", "P -3.98 -0.39 -2.37", "In 1.93 -2.07 -2.46", "In -1.93 -2.07 -2.46"]}}, "states_in_HSE06+D3(BJ)": {"flat": {"moment_of_the_cell_muB": 0.0, "highest_filled_and_lowest_empty_level_on_the_mesh_from_the_vacuum_eV": [-4.55, -3.56]}, "heaped": {"moment_of_the_cell_muB": 0.0, "highest_filled_and_lowest_empty_level_on_the_mesh_from_the_vacuum_eV": [-4.63, -3.26]}, "clean slab": {"band_edges_from_the_vacuum_on_a_2x2_mesh_through_Gamma_eV": [-5.6, -3.9]}, "D3's_part_of_heaped_less_flat_which_can_jump_with_coordination_eV": 0.22}, "lone_adatom": {"binding_against_the_free_atom_eV": {"r²SCAN+rVV10": 2.12, "PBEsol": 2.13, "rev-vdW-DF2": 1.98, "HSE06+D3(BJ)": 2.12}, "in_r²SCAN+rVV10": {"each_atom's_nearest_in_the_slab_ang": ["P 2.98, P 2.99, In 3.07"], "heights_over_the_clean_slab's_highest_atom_but_H_ang": [1.33], "largest_move_of_a_slab_atom_but_H_ang": 0.52, "bader_charge_e": 0.42, "atoms'_Hirshfeld_moments_muB": [0.4], "moment_of_the_cell_muB": 1.0, "highest_filled_and_lowest_empty_level_on_the_mesh_from_the_vacuum_eV": [-4.4, -3.71]}}, "free_atom's_unpaired_electrons": {"r²SCAN+rVV10": 1.0, "PBEsol": 1.0, "rev-vdW-DF2": 1.0, "HSE06+D3(BJ)": 1.0}, "clean_slab_in_r²SCAN+rVV10": {"band_edges_from_the_vacuum_on_a_2x2_mesh_through_Gamma_eV": [-5.41, -4.07]}, "other_runs": "Those of the lone adatom, the clean slab and the other references are in this pair's record of two atoms, and each smaller cluster's in its own.", "run_times": ["relaxations with a learned potential, and not DFT, 5 runs (64 atoms): 1 to 13 s each on one shared H100.", "search for a cluster's structures on the learned potential PET-MAD-S v1.6.0 (64 atoms): 379 s on 8 vCPUs (Intel Xeon).", "search for a cluster's structures on the learned potential PET-OMat-S v1.0.0 (64 atoms): 190 s on 8 vCPUs (Intel Xeon).", "r²SCAN+rVV10 points of a first look at a cluster, in the DFT code, 9 runs (64 atoms): 10 to 12 s each on one H100.", "r²SCAN+rVV10 points of a first look at a cluster (first steps chosen on PET-MAD-S v1.6.0, corrected to them), in the DFT code, 3 runs (64 atoms): 18 to 19 s each on one H100.", "r²SCAN+rVV10 points of a first look at a cluster (first steps chosen on PET-OMat-S v1.0.0, corrected to them), in the DFT code, 5 runs (64 atoms): 16 to 25 s each on one H100.", "r²SCAN+rVV10 points that relax a cluster (first steps chosen on PET-MAD-S v1.6.0, corrected to them), in the DFT code, 2 runs (64 atoms): 19 to 36 s each on one H100.", "r²SCAN+rVV10 points that relax a cluster, in the DFT code, 5 runs (64 atoms): 8 to 14 s each on one H100.", "r²SCAN+rVV10 points that relax a cluster (first steps chosen on PET-OMat-S v1.0.0, corrected to them), in the DFT code (64 atoms): 23 s on one H100.", "r²SCAN+rVV10 points that relax a cluster, with the search for lower states (first steps chosen on PET-MAD-S v1.6.0, corrected to them), in the DFT code (64 atoms): 22 s on one H100.", "r²SCAN+rVV10 points that relax a cluster, with the search for lower states, in the DFT code, 3 runs (64 atoms): 12 to 35 s each on one H100.", "PBEsol points that relax a cluster, with the search for lower states (first steps chosen on PET-MAD-S v1.6.0, corrected to them), in the DFT code (64 atoms): 19 s on one H100.", "rev-vdW-DF2 points that relax a cluster, with the search for lower states (first steps chosen on PET-MAD-S v1.6.0, corrected to them), in the DFT code (64 atoms): 23 s on one H100.", "HSE06+D3(BJ) single point of a cluster on its slab, with the search for lower states, in the DFT code, 2 runs (64 atoms): 30 to 31 s each on one H100.", "r²SCAN+rVV10 single points of a cluster lifted off its slab, with the search for lower states, in the DFT code, 2 runs (4 atoms): 13 to 14 s each on one H100.", "PBEsol points that relax a cluster, with the search for lower states, in the DFT code (64 atoms): 13 s on one H100.", "rev-vdW-DF2 points that relax a cluster, with the search for lower states, in the DFT code (64 atoms): 16 s on one H100."]}